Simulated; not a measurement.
{"formula": "CrZr3S8", "space_group": "R-3m", "property": "phonon spectrum", "method": {"name": "harmonic phonons by finite displacements in r²SCAN+rVV10", "program": "The DFT code for the forces and phonopy 4.13 for the interpolation, with our own scripts for the force constants and sums", "known_error": "In our tests on crystals that r²SCAN makes magnetic metals, the highest optical frequency at Γ, without any longitudinal shift, was typically 4% from the measured one and at worst 19% (12 crystals), but it gave a stable ferromagnet (hcp Co) a large imaginary mode in two programs."}, "notes": ["The force constants are from frozen waves at 6 distinct wavevectors, on a superlattice that is at least 14 Å across. The softest waves were calculated again with more k-points.", "Its magnetic state has less symmetry than its space group, as has any distortion that comes with it, which can split modes, and where it makes two kinds of one named point, the softer is listed.", "The electrons are smeared by 0.15 eV, which weakens any anomaly that comes from the Fermi surface.", "The sums over the modes are given whether or not the crystal survives to each temperature, and leave out anharmonicity, thermal expansion, the electrons' part and the spins' part.", "The k-points can move a metal's low modes far: in our tests a denser mesh raised one by half in one metal, and made a large imaginary one real in another.", "An instability that the Fermi surface causes between the calculated wavevectors could be missed, as could a weak one to a uniform strain.", "The Debye temperature is that of a Debye spectrum with the same mean frequency, and can lie far from the usual one, which rests on the sound waves.", "Wavevectors q are in the reciprocal axes of the conventional cell.", "The remaining notes are on the crystal's structure and ground state.", "Without a U, r²SCAN+rVV10 can turn an insulating sulfide or selenide with moments into a metal, as r²SCAN did GaV₄S₈ in our tests, though most such metals had no gap in HSE06 either.", "r²SCAN+rVV10 can give a metal moments that are too large, or that the real one lacks, and can choose the wrong order."], "caution": "Some of these results are doubtful; see the notes after them.", "values": {"has_imaginary_modes": false, "highest_frequency_cm-1": 336, "optical_frequencies_at_gamma_cm-1": [68, 68, 75, 109, 123, 123, 153, 153, 198, 205, 205, 213, 213, 223, 223, 234, 247, 247, 255, 258, 269, 269, 271, 276, 276, 279, 315, 315, 323, 328, 331, 331, 331], "frequencies_at_zone_boundary_cm-1": {"q = (0, 0, 3/2)": [16, 17, 59, 69, 69, 75, 109, 123, 123, 152, 152, 196, 203, 203, 215, 215, 221, 221, 234, 247, 247, 256, 257, 263, 274, 274, 274, 274, 285, 313, 313, 321, 321, 328, 328, 336], "q = (1/2, 0, 1/2)": [38, 47, 61, 67, 84, 97, 119, 127, 129, 137, 148, 182, 204, 212, 219, 219, 234, 236, 239, 247, 254, 255, 262, 263, 264, 276, 289, 291, 295, 300, 309, 310, 313, 319, 321, 322], "q = (0, 1/2, 1)": [45, 56, 60, 69, 85, 95, 115, 127, 127, 142, 147, 187, 204, 209, 219, 220, 234, 234, 241, 247, 253, 257, 262, 262, 265, 277, 287, 294, 295, 304, 309, 310, 313, 316, 319, 319]}, "dispersion_cm-1": {"(ζ, 0, 0)": {"ζ = 0": [0, 0, 0, 68, 68, 75, 109, 123, 123, 153, 153, 198, 205, 205, 213, 213, 223, 223, 234, 247, 247, 255, 258, 269, 269, 271, 275, 276, 279, 315, 315, 323, 328, 331, 331, 331], "ζ = 3/4*": [46, 49, 62, 65, 72, 82, 103, 124, 131, 144, 154, 191, 205, 212, 214, 221, 225, 226, 244, 248, 248, 252, 259, 265, 268, 272, 276, 282, 286, 309, 312, 318, 319, 326, 326, 328], "ζ = 3/2": [45, 56, 60, 69, 85, 95, 115, 127, 127, 142, 147, 187, 204, 209, 219, 220, 234, 234, 241, 247, 253, 257, 262, 262, 265, 277, 287, 294, 295, 304, 309, 310, 313, 316, 319, 319]}, "(ζ, ζ, 0)": {"ζ = 0": [0, 0, 0, 68, 68, 75, 109, 123, 123, 153, 153, 198, 205, 205, 213, 213, 223, 223, 234, 247, 247, 255, 258, 269, 269, 271, 275, 276, 279, 315, 315, 323, 328, 331, 331, 331], "ζ = 1/3*": [43, 47, 61, 86, 86, 94, 107, 124, 132, 135, 170, 171, 207, 211, 222, 226, 228, 232, 239, 245, 257, 258, 260, 262, 262, 286, 287, 298, 298, 303, 304, 305, 309, 316, 316, 322], "ζ = 1/2": [45, 56, 60, 69, 85, 95, 115, 127, 127, 142, 147, 187, 204, 209, 219, 220, 234, 234, 241, 247, 253, 257, 262, 262, 265, 277, 287, 294, 295, 304, 309, 310, 313, 316, 319, 319]}, "(0, 0, ζ)": {"ζ = 0": [0, 0, 0, 68, 68, 75, 109, 123, 123, 153, 153, 198, 205, 205, 213, 213, 223, 223, 234, 247, 247, 255, 258, 269, 269, 271, 275, 276, 279, 315, 315, 323, 328, 331, 331, 331], "ζ = 3/4*": [10, 10, 41, 68, 68, 75, 109, 123, 123, 152, 152, 197, 204, 204, 214, 214, 222, 222, 234, 248, 248, 256, 257, 268, 270, 271, 275, 275, 281, 314, 314, 324, 325, 330, 330, 333], "ζ = 3/2": [16, 17, 59, 69, 69, 75, 109, 123, 123, 152, 152, 196, 203, 203, 215, 215, 221, 221, 234, 247, 247, 256, 257, 263, 274, 274, 274, 274, 285, 313, 313, 321, 321, 328, 328, 336]}}, "density_of_states": {"bin_width_cm-1": 20, "percent_of_modes": [0, 2, 4, 6, 5, 3, 6, 4, 1, 2, 9, 9, 12, 11, 7, 13, 7]}, "mean_frequency_cm-1": 213, "mean_frequency_by_element_cm-1": {"Cr": 183, "Zr": 145, "S": 243}, "debye_temperature_of_the_mean_frequency_K": 409, "widest_gap_cm-1": 0, "zero_point_energy_meV_per_atom": 39.6, "vibrational_free_energy_meV_per_atom": {"50 K": 39, "100 K": 36, "200 K": 21, "298 K": -4, "600 K": -123, "1000 K": -340}, "vibrational_entropy_J_per_K_mol_atoms": {"50 K": 3.0, "100 K": 8.8, "200 K": 20.3, "298 K": 28.9, "600 K": 45.4, "1000 K": 57.9}, "isochoric_heat_capacity_J_per_K_mol_atoms": {"50 K": 5.0, "100 K": 12.4, "200 K": 20.2, "298 K": 22.6, "600 K": 24.3, "1000 K": 24.7}, "isochoric_specific_heat_at_298_K_J_per_g_K": 0.465, "mean_on_site_force_constant_N_per_m": {"Cr": 122, "Zr": 156, "S": 121}, "rms_displacement_along_one_axis_at_298_K_Å": null, "rms_displacement_along_one_axis_at_0_K_Å": null, "rms_displacement_by_axis_at_298_K_Å": null}, "structure": {"cell": {"a": 7.206, "c": 17.579}, "sites": [["Cr", "3a", 0, 0, 0], ["Zr", "9e", 0.5, 0, 0], ["S", "6c", 0, 0, 0.2494], ["S", "18h", 0.1591, 0.8409, 0.0802]], "relaxed_in": "r²SCAN+rVV10", "starting_structure": "a guess, made by putting other elements into a known structure and scaling its cell"}, "ground_state": {"method": "r²SCAN+rVV10", "program": "dft", "energy_above_hull_meV_per_atom": 114, "magnetic_order": "antiferromagnetic", "kind_of_order_is_decided_in_this_method": false}, "notes_on_the_results": {"notes": ["No mode is imaginary at the wavevectors that were calculated. Between them the interpolation dips to 8i cm⁻¹ in a few modes, which is probably its own error. Calculated directly at q = (0, 1/4, 1/8), where it gave 6i, the lowest mode is 15 cm⁻¹.", "The zone's boundary is listed only where a wave doubles the cell. The softest mode there has 48% of its kinetic energy on Zr and 44% on S, and moves the atoms mostly perpendicular to c.", "The spectrum has no gap wider than 6 cm⁻¹.", "The displacements are unsettled and may be far off, and the sums at 50 to 200 K are less sure than the rest, since they rest on the longest waves, which the interpolation makes too soft.", "The forces are those of its calculated antiferromagnetic order at 0 K.", "The dispersion's lines are in the reciprocal axes of the conventional cell, and run from Γ up to the wave that doubles the primitive cell. A point with * is interpolated, which is least sure for the lowest branches, and can make a real mode imaginary. The moments make some equivalent directions unlike. Each line is only one of those, and its indices don't say which. Here the interpolation may well make the lowest modes too soft.", "The remaining notes are on the crystal's structure and ground state.", "The crystal's relaxation moved far from the starting structure.", "The crystal's relaxation began in space group C2/m with 12 atoms in the primitive cell, and ended within 0.03 Å of the higher symmetry of space group R-3m.", "The magnetic order is undecided, since the lowest states are too close to rank with confidence.", "The ground state's Fermi level lies about 0.3 eV below a gap of about 1.1 eV, with 2 holes between them for every 24 atoms."]}, "run_times": {"this_property": ["r²SCAN+rVV10 single point, 128 runs (spin-polarised): from 22 s (24 atoms, 108 k-points) to 8.6 min (96 atoms, 36 k-points) on 16 vCPUs (AMD EPYC), summing to 3.9 h.", "phonopy, phonon spectrum and thermal properties from given force constants (12 atoms): 3 s on 4 vCPUs (AMD EPYC).", "phonopy, phonon density of states from given force constants (12 atoms): 2 s on 4 vCPUs (AMD EPYC).", "phonopy, phonon dispersion from given force constants (12 atoms): 2 s on 4 vCPUs (AMD EPYC).", "Together these used 62 vCPU-hours."]}}